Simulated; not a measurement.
{"formula": "Fr2SeF6", "space_group": "P-3m1", "property": "relaxed structure and formation energy", "method": {"name": "r²SCAN", "program": "dft", "known_error": "On oxides and halides in our tests, it missed measured formation enthalpies by 0.07 eV per atom and volumes by 1% on average."}, "notes": ["A learned potential took the relaxation's first steps, and DFT finished it. No distortion of lower symmetry was looked for, except any that an order of spins or orbitals brings, so the crystal may be unstable against one.", "The values with spin–orbit coupling rest on a further run, with no atom moved. All the others leave it out.", "The hull is built from a list of measured and predicted phases of these elements, in the same method. Most of those were relaxed by a learned potential and then loosely by DFT, which in a few left the potential's cell as it was.", "Our list of phases has no other structure of this formula, so none was compared.", "Nearly all the compounds of Fr from which the hull is built are copies of like elements' compounds, so a missing competing phase is likelier than usual.", "Francium has no stable isotope, so this crystal is radioactive.", "The gap of a halide in r²SCAN is typically 25 to 35% too narrow, by our tests."], "values": {"formation_energy_eV_per_atom": -2.365, "energy_above_hull_meV_per_atom": 0, "band_gap_eV": 4.53, "gap_is_direct": false, "least_direct_gap_eV": 4.74, "density_g_per_cm3": 5.83, "volume_Å3_per_atom": 20.23, "magnetic_order": "none", "formation_energy_with_spin_orbit_eV_per_atom": -2.362, "band_gap_with_spin_orbit_eV": 4.47, "least_direct_gap_with_spin_orbit_eV": 4.64, "dimensions_of_bonding": 3, "is_polar": false, "nearest_neighbours_Å": {"Se–F": 1.95, "Fr–F": 3.24}, "neighbours": {"Fr": "12 F (6 at 3.24, 3 at 3.26 and 3 at 3.33 Å) [FrF₁₂ anticuboctahedron]", "Se": "6 F at 1.95 Å [SeF₆ octahedron]", "F": "1 Se at 1.95 Å and 4 Fr (2 at 3.24, 1 at 3.26 and 1 at 3.33 Å)"}, "lowest_mixture_of_other_formulas": [{"formula": "Fr3SeF7", "space_group": "P4/mbm", "share_of_atoms": 0.611, "formation_energy_eV_per_atom": -2.441, "structure_is_by_analogy": true}, {"formula": "FrSeF5", "space_group": "Pnma", "share_of_atoms": 0.389, "formation_energy_eV_per_atom": -2.236, "structure_is_by_analogy": true}], "energy_above_that_mixture_meV_per_atom": -4}, "structure": {"cell": {"a": 6.404, "c": 5.127}, "sites": [["Fr", "2d", "1/3", "2/3", 0.2982], ["Se", "1a", 0, 0, 0], ["F", "6i", 0.1466, 0.8534, 0.7889]], "relaxed_in": "r²SCAN", "before_relaxation": {"source": "a guess, made by putting other elements into another crystal's structure, with its cell estimated from like compounds, by learned potentials and a fit to DFT's volumes", "space_group": "P-3m1", "cell": {"a": 6.398, "c": 5.069}, "sites": [["Fr", "2d", "1/3", "2/3", 0.2937], ["Se", "1a", 0, 0, 0], ["F", "6i", 0.1498, 0.8502, 0.7827]]}}, "notes_on_the_results": {"notes": ["The formation energy is relative to bcc Fr (a calculated form, as the solid has never been made), trigonal Se and F₂ molecules.", "The relaxed crystal is itself among the listed phases, one built by analogy with a form of Cs₂SeF₆.", "No moments survive from a start with parallel spins.", "The band gap is indirect, from K to Γ. The least direct gap lies at a point near k = (0, 0, 0.29). Here k is in the reciprocal axes of the conventional cell."]}, "run_times": {"relaxation_and_ground_state": ["The learned potential PET-MAD, first guess at the structure, which DFT may not use (9 atoms): 10 s on 4 vCPUs (Intel Xeon).", "r²SCAN single point, 3 runs (9 atoms): from 10 s (36 k-points) to 24 s (80 k-points, spin-polarised) on 4 vCPUs (Intel Xeon), summing to 53 s.", "r²SCAN relaxation (9 atoms, 80 k-points, 5 steps): 36 s on 4 vCPUs (Intel Xeon).", "r²SCAN single point with band energies, 2 runs (9 atoms, 60 k-points): 14 s (bands at 14 k-points) and 19 s (bands at 52 k-points) on 4 vCPUs (Intel Xeon).", "r²SCAN+SOC single point with band energies (9 atoms, 36 k-points, bands at 12 k-points): 31 s on 4 vCPUs (AMD EPYC).", "Together these used 11 vCPU-minutes."]}}